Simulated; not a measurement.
{"property": "local vibrational modes of a defect", "host": "wurtzite AlN", "formula": "AlN", "defect": "Si on a site of Al paired with Ti on a site of Al", "symbol": "Si_Al–Ti_Al", "charge": "+1", "space_group_of_the_host": "P6_3mc", "series": ["Local modes of Si on a site of Al paired with another defect, in wurtzite AlN", "Local modes of Si_Al–Ti_Al in wurtzite AlN, by charge", "Local modes of Si_Al–Ti_Al(+1) across hosts"], "method": "Every value is calculated by DFT, and not measured, in the plane-wave PAW program VASP 6.6.1, and is in the meta-GGA r²SCAN unless it's under another method's name. The cell has 72 sites, on the lattice of r²SCAN in our DFT code, with one mean-value k-point, a cutoff of 500 eV and the PAW files Al, N_GW_new, Si and Ti_sv_GW. Its charge has a uniform background, and its forces no correction for that. Each run began with a rough one in PBEsol, from neutral atoms, whose mismatch in charge can set off a BRMIX warning there. The form and spin that it starts from were the lowest at this charge in HSE06, in a search of many sites, shapes and spins in our DFT code, on an earlier build, in which this charge is stable for some Fermi levels. That leaves out states whose carrier spreads into the host's bands. Such a search misses a lower form in about 4% of cases. r²SCAN relaxed that start, and moved the light atom (Si#1) by ±0.02 Å along three axes. The other force constants began as the perfect supercell's in r²SCAN, with guessed springs for new bonds. Those that a local mode needs were then calculated, by further moves along it, until at least 95% of it lay along calculated moves. That analysis is by our own code. To compare methods, the screened hybrid HSE06 and the GGAs PBEsol and RPBE were each set to relax the defect in that cell, and to move one light atom there along its stiffest axis. All keep that one lattice. Each method's own would change its values. There is no dispersion term, spin–orbit coupling, temperature or zero-point expansion of the lattice.", "lab_check": "For modes of heavier atoms, r²SCAN passed a check against 45 measured lines in semiconductors, with none in an oxide. It found no mode for one. Its harmonic values of the rest were 2.0% off on average and 9% at worst, and its changes between defects in one host were 8% off, with the right sign in 269 of the 270 that were over 3%. HSE06 was about 2% off, and PBEsol and RPBE 3 to 4% too low. Over both H and heavier atoms, 45 isotope shifts were 4.6% off. Most of the measured lines were read in abstracts, reviews and tables, and no mode in a gap of the host's bands was among them.", "known_error": "In 95 defects in oxides, nitrides and other crystals with wide gaps, a cell of about twice this size changed local modes by 0.5% on average and 2.6% at most, but for one that relaxed otherwise. A 2×2×2 k-mesh changed those of about 120 defects by 0.2% on average and 3% at most. Harder PAW files at 950 eV changed 115 defects' modes by 0.5% on average and 7% at most. Moving every atom changed three defects' by at most 0.2%. A mode near a band's edge can count as local in one cell and not in another, and one can be missed if it's weakly localised, above all in a gap, or if it lies mostly on a displaced neighbour. Under 1,000 cm⁻¹ HSE06's values, which come from its forces, are now and then rough. ", "definitions": "A local mode here lies outside the perfect crystal's phonon bands (over 1% above their top, or in a gap and 2.5% clear of them), and has at least 30% of its kinetic energy on the light atoms and their neighbours. The defect's other atoms may have modes of their own, which are given apart, and only where they were calculated and lie over 2% above the bands. The point group is that of the atoms within about 3 Å of the defect, to 0.05 Å. Modes that it makes degenerate are given as one, at their mean, since the cell's shape and its k-points can split them, and can lower the point group too. Wavenumbers are harmonic unless they're called anharmonic, and are for each element's commonest isotope. Whether a mode shows in infrared absorption or Raman scattering isn't calculated. A light atom's force constants and own wavenumbers are with every other atom held, along its three principal axes, and aren't lines of a spectrum. Its quartiles are those of the wavenumbers among which its kinetic energy along that axis is shared once all atoms move. Inside the host's bands these are rough, since they rest mostly on the perfect crystal's force constants, and are no sharp lines. A small v is a vacancy.", "structure_in_r²SCAN": {"shape": "One Ti lies on a 4-fold site of Al, with 4 N at 1.95 to 2.07 Å. One Si lies on a 4-fold site of Al, with 4 N at 1.74 to 1.78 Å. Those two atoms are 3.19 Å apart.", "point_group": "C1", "atoms_Å": {"Si#1": "0.000 0.000 0.000", "N#2": "0.076 1.634 -0.607", "N#3": "1.447 -0.853 -0.569", "N#4": "-0.026 0.024 1.781", "N#5": "-1.478 -0.818 -0.570", "Ti#6": "-1.599 2.754 -0.144"}, "largest_force_left_eV/Å": 0.008}, "electrons_in_r²SCAN": {"net_spin_μB": 1, "moments_in_the_atoms'_spheres_μB": {"Ti#6": 0.76}, "least_gap_within_one_spin_at_the_k_point_eV": 0.89, "energies_of_other_net_spins_above_it_unrelaxed_eV": {"3 μB": 4.66}}, "top_of_the_host's_phonon_bands_in_r²SCAN": "898 cm⁻¹, from the force constants of a perfect cell of 160 sites. Those lack the long-range field of the longest longitudinal optical waves, which may lie higher, or in a gap. Without that field a gap among the optical bands can also close, and a mode in it then isn't listed.", "local_modes": "In r²SCAN none was found about Si#1, whose motion is shared among the host's own modes, or only weakly localised.", "light_atoms_in_r²SCAN": [{"atom": "Si#1", "neighbours_Å": {"N#2": 1.744, "N#3": 1.773, "N#4": 1.782, "N#5": 1.782}, "principal_axes": [{"axis": "-0.02 -0.95 0.30", "force_constant_eV/Å²": 33.8, "own_wavenumber_cm⁻¹": 573, "quartiles_cm⁻¹": [350, 500, 750]}, {"axis": "0.97 -0.09 -0.23", "force_constant_eV/Å²": 31.2, "own_wavenumber_cm⁻¹": 551, "quartiles_cm⁻¹": [340, 450, 720]}, {"axis": "0.25 0.29 0.92", "force_constant_eV/Å²": 29.7, "own_wavenumber_cm⁻¹": 537, "quartiles_cm⁻¹": [290, 440, 710]}]}], "own_wavenumber_of_Si#1_along_its_stiffest_axis": {"by_method_cm⁻¹": {"r²SCAN": 573, "HSE06": 577, "PBEsol": 562, "RPBE": 564}, "methods'_range_as_%_of_their_mean": 2.8}, "bonds_by_method_Å": {"mean from Si#1 to N#2, N#3, N#4 and N#5": {"r²SCAN": 1.77, "HSE06": 1.768, "PBEsol": 1.772, "RPBE": 1.773}}, "host_crystal": {"primitive_cell_Å": ["3.1071 0.0000 0.0000", "-1.5536 2.6908 0.0000", "0.0000 0.0000 4.9789"], "supercell_matrices": {"72 sites": [[-3, -1, -1], [3, 1, -1], [0, -3, 1]]}}, "run_times": ["r²SCAN relaxation, force constants and local modes, in VASP, in the small cell (72 atoms): 2,018 s on 16 vCPUs (Intel Xeon).", "HSE06 relaxation and displacements, in VASP, in the small cell (72 atoms): 2,828 s on 32 vCPUs (AMD EPYC).", "PBEsol relaxation and displacements, in VASP, in the small cell (72 atoms): 435 s on 16 vCPUs (AMD EPYC).", "RPBE relaxation and displacements, in VASP, in the small cell (72 atoms): 419 s on 16 vCPUs (AMD EPYC).", "r²SCAN single point at another spin, in VASP, in the small cell (72 atoms): 305 s on 16 vCPUs (Intel Xeon)."]}